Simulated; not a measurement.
{"material": "P6₃/mmc V₂AlC(10-10) on C2/m SrBi₂O₄(100)", "family": "metals on semiconductors and insulators", "design": {"substrate": "SrBi2O4", "film": "V2AlC", "fit": 1}, "method": "One abrupt interface between two stoichiometric slabs in vacuum, at 0 K, with the film strained to the substrate. Indices are on the axes of each space group's standard setting. Each crystal was relaxed beforehand in r²SCAN+rVV10 in VASP. The learned potential PET-MAD ranked its faces and endings, and with D3 chose the arrangement, and but for magnetic metals and some other magnets set the film's thinning and inner displacements and each slab's far face, which DFT holds as they are. r²SCAN+rVV10 in our DFT code (PAW, 480 eV, dipole correction) relaxed up to 6 Å on each side of the interface, and the same atoms of each slab alone, for up to three pairs of endings. The values are those of the pair with the highest work of separation less the cost of its two cuts, which is the potential's less what the bare slabs gain in DFT. Band edges are those of the unstrained bulk crystals in HSE06, plus any spin–orbit shift from r²SCAN in VASP, lined up by the atoms' potentials in each slab's middle, and followed to the interface along any field there.", "check_against_measurements": {"summary": "The barriers were compared with published measurements on 249 pairs, whatever face was measured and with a pair's two barriers related by its measured gap, and were 0.45 eV off for electrons and 0.53 for holes (root mean square), with the largest misses on wide gaps. Their differences between two substrates under one metal beat predicting none, though for electrons only narrowly without the gaps of over 5 eV, but those between two metals on one substrate didn't: they were 0.44 eV off against 0.38, though 70% of those measured at 0.2 eV or more had the right sign. The works were compared with those of 62 pairs, mostly from liquid drops on ceramics or glass and then raised by 28% (the median by which the solid metals' calculated surface energies exceed their liquids' measured surface tensions), and were 0.76 J/m² too high on average, most of all on nitrides, SiC and diamond, and their differences were worse than predicting none (1.04 against 0.54 J/m²). The dipole is unchecked. Where two metals' barriers were calculated to differ by 0.65 eV or more, the measured difference was typically a third of that, so a ranking of metals is the calculation's, and may not hold in real contacts. The 25 electron barriers that were calculated at 0.6 eV or less, with 1.5 eV or more for holes, were 0.5 eV too low on average. About a fifth of the library was added after this comparison: most of its magnets, ordered alloys and semimetals, every crystal of over 24 atoms, and those with Pr, Nd or a noble gas. Eleven electron barriers with those metals, seven of them Cr's, were then 0.77 eV off, or 0.43 without Cr on BN, which was 2.2 eV too low. Three more were stopped unfinished.", "properties": {"electron barrier": {"bar": "missed, with an error in a change of substrate of 0.63 eV, against a bar of 0.40 and 1.31 for predicting no change", "least_change_taken_as_resolved": "0.65 eV"}, "hole barrier": {"bar": "missed, with an error in a change of substrate of 0.80 eV, against a bar of 0.40 and 1.71 for predicting no change", "least_change_taken_as_resolved": "0.8 eV"}}, "failed": {"a barrier's change between two metals on one substrate": "an error of 0.44 eV, against a bar of 0.40 and 0.38 for predicting no change", "work of separation": "an error in a change of 1.04 J/m², against a bar of 0.45 and 0.54 for predicting no change"}}, "known_limit": "Against measurements of liquid metals on crystals with a gap, this method's works of separation did worse than predicting no change. They are those of ideal, clean faces, and can be many times the measured ones, above all on diamond, SiC and nitrides. Our DFT code often warns that a k-mesh, which is shifted off Γ, lacks the crystal's symmetry. For 107 bulk crystals with that warning, the HSE06 gaps were within 0.1 eV of VASP's. Its effect on the slabs is untested.", "warnings": ["Nothing tests how far the two crystals would react in time, or whether this interface could be grown. Other faces, endings or oxygen contents can give very different values."], "substrate": {"formula": "SrBi2O4", "space_group": "C2/m", "lattice_lengths_A": [19.207, 4.337, 6.036], "face": "(100)", "cells_in_the_ending": 1, "outer_planes_before_relaxing": "BiO₂, Bi at 0.4 Å, O at 1.9 Å, O at 2.5 Å", "on_the_relaxed_bare_face": "each element's outermost atom lies at a depth of 0.0 Å for Bi, 0.3 Å for O and 3.1 Å for Sr", "hse06_gap_eV": 3.53, "r2scan_rvv10_gap_without_spin_orbit_coupling_eV": 2.99, "spin_orbit_coupling_included": true, "bare_ionisation_energy_eV": 5.39, "bare_electron_affinity_eV": 1.86}, "film": {"formula": "V2AlC", "space_group": "P6_3/mmc", "lattice_lengths_A": [2.88, 2.88, 13.097], "face": "(10-10)", "cells_in_the_ending": 1, "outer_planes_before_relaxing": "Al, V₂ at 0.8 Å, C₂ at 1.7 Å, V₂Al at 2.5 Å", "on_the_relaxed_bare_face": "each element's outermost atom lies at a depth of 0.0 Å for Al, 0.8 Å for V and 1.3 Å for C", "note": "The lattice lengths are the unstrained crystal's, and the bare levels the strained film's.", "bare_work_function_eV": 4.38}, "fit": "2 cells of V₂AlC(10-10) on 3 of SrBi₂O₄(100), with [1-210] along [001], in 78.5 Å² and 164 atoms; the film is strained by +4.8% and −0.6% in the plane and −0.3% along its normal", "values": {"electron_barrier_eV": 0.44, "hole_barrier_eV": 3.09, "work_of_separation_J_per_m2": 0.79, "shortest_distance_across_A": 1.9, "interface_dipole_eV": 2.09}, "standard_errors": {}, "definitions": {"electron_barrier_eV": "The substrate's conduction edge less the Fermi level.", "hole_barrier_eV": "The Fermi level less the substrate's valence edge.", "work_of_separation_J_per_m2": "The energy to part the interface into two relaxed slabs, with the film still strained.", "shortest_distance_across_A": "The shortest distance between an atom of the substrate and one of the film.", "interface_dipole_eV": "How far joining raises the film's levels against the substrate's, from where a common vacuum level puts them."}, "search": ["the learned potential PET-MAD, with D3's dispersion, relaxed 32 placings, and has a work of separation of 0.95 J/m² for this one", "SrBi₂O₄ ends, before relaxing and in one cell of its face, in BiO₂, Bi at 0.4 Å, O at 1.9 Å, O at 2.5 Å", "V₂AlC ends, before relaxing and in one cell of its face, in Al, V₂ at 0.8 Å, C₂ at 1.7 Å, V₂Al at 2.5 Å"], "other_endings": [], "bonding": "shortest distance across 1.90 Å (Al–O, the film's atom first); contacts within 1.17 times their covalent radii and 0.7 Å of both atoms' shortest: Al–O 1.3 per nm² at 1.90 Å, V–O 2.5 per nm² at 2.01–2.02 Å, V–Bi 2.5 per nm² at 2.67–2.68 Å, Al–Bi 1.3 per nm² at 2.91 Å", "structure": {"cell_A": [[0.0, 6.036, 0.0], [-13.012, 0.0, 0.0], [0.0, 0.0, 44.8]], "symbols": "Bi O O Bi O O Sr Sr O O Bi O O Bi Bi O O Bi O O Sr Sr O O Bi O O Bi Bi O O Bi O O Sr Sr O O Bi O O Bi Bi O O Bi O O Sr Sr O O Bi O O Bi Bi O O Bi O O Sr Sr O O Bi O O Bi Bi O O Bi O O Sr Sr O O Bi O O Bi Al V V C C V V Al V V Al C C V V Al V V Al C C V V Al V V Al C C V V Al V V Al C C V V Al Al V V C C V V Al V V Al C C V V Al V V Al C C V V Al V V Al C C V V Al V V Al C C V V Al", "substrate_atoms": 84, "positions_from_the_learned_potential_A": [[-6.51, 3.1, 7.09], [-8.67, 3.73, 7.39], [-6.5, 5.21, 7.44], [-8.68, 5.89, 7.52], [-6.5, 2.38, 8.99], [-4.34, 5.84, 9.53], [-8.67, 3.43, 10.15], [-6.5, 0.56, 10.67], [-6.51, 4.19, 11.3], [-8.67, 1.6, 11.84], [-6.51, 4.11, 13.32], [-8.67, 4.8, 13.46], [-6.51, 0.24, 13.47], [-4.34, 0.89, 13.76], [-8.67, 3.79, 16.64], [-6.51, 4.43, 16.93], [-8.67, 5.92, 16.94], [-6.51, 0.56, 17.08], [-4.34, 3.08, 18.56], [-6.5, 0.49, 19.11], [-6.51, 4.09, 19.62], [-8.68, 1.26, 20.2], [-8.66, 4.95, 20.85], [-6.68, 2.35, 21.5], [-4.24, 4.72, 22.88], [-6.43, 5.26, 23.77], [-8.69, 0.73, 23.29], [-6.35, 1.63, 23.39], [-2.17, 3.1, 7.09], [-4.33, 3.73, 7.39], [-2.17, 5.21, 7.44], [-4.34, 5.89, 7.52], [-2.17, 2.38, 8.99], [-13.01, 5.84, 9.53], [-4.34, 3.43, 10.15], [-2.17, 0.56, 10.67], [-2.17, 4.19, 11.3], [-4.34, 1.6, 11.84], [-2.17, 4.11, 13.32], [-4.34, 4.8, 13.46], [-2.17, 0.24, 13.47], [-0.0, 0.89, 13.76], [-4.34, 3.79, 16.64], [-2.17, 4.43, 16.93], [-4.34, 5.92, 16.94], [-2.17, 0.56, 17.08], [-0.0, 3.08, 18.56], [-2.17, 0.46, 19.12], [-2.17, 4.1, 19.67], [-4.33, 1.21, 20.19], [-4.48, 4.82, 20.89], [-2.17, 2.38, 21.44], [-0.12, 4.72, 22.88], [-2.18, 5.5, 22.76], [-4.34, 0.88, 22.86], [-2.18, 1.55, 23.29], [-10.84, 3.1, 7.09], [-13.01, 3.73, 7.39], [-10.84, 5.21, 7.44], [-0.0, 5.89, 7.52], [-10.84, 2.38, 8.99], [-8.67, 5.84, 9.53], [-13.01, 3.43, 10.15], [-10.84, 0.56, 10.67], [-10.84, 4.19, 11.3], [-13.01, 1.6, 11.84], [-10.84, 4.11, 13.32], [-13.01, 4.8, 13.46], [-10.84, 0.24, 13.47], [-8.67, 0.89, 13.76], [-13.01, 3.79, 16.64], [-10.84, 4.43, 16.93], [-13.01, 5.92, 16.94], [-10.84, 0.56, 17.08], [-8.67, 3.08, 18.56], [-10.85, 0.48, 19.11], [-10.84, 4.09, 19.63], [-0.01, 1.2, 20.19], [-12.88, 4.82, 20.89], [-10.71, 2.32, 21.48], [-8.63, 4.61, 22.84], [-10.96, 5.27, 23.8], [-0.01, 0.87, 22.86], [-11.02, 1.62, 23.38], [-2.18, 3.65, 37.71], [-4.37, 5.16, 36.96], [-0.0, 5.16, 36.96], [-11.8, 3.65, 36.47], [-5.58, 3.65, 36.47], [-6.54, 5.16, 35.55], [-10.84, 5.16, 35.54], [-2.18, 5.17, 35.43], [-4.35, 3.65, 34.73], [-0.02, 3.65, 34.73], [-8.69, 3.65, 34.75], [-11.91, 5.16, 33.89], [-5.48, 5.16, 33.9], [-6.55, 3.65, 33.07], [-10.83, 3.65, 33.07], [-2.18, 3.66, 33.03], [-4.35, 5.16, 32.26], [-0.03, 5.16, 32.26], [-8.69, 5.16, 32.29], [-11.95, 3.65, 31.44], [-5.44, 3.65, 31.44], [-6.53, 5.16, 30.6], [-10.85, 5.16, 30.6], [-2.18, 5.16, 30.56], [-4.33, 3.65, 29.79], [-0.04, 3.65, 29.79], [-8.69, 3.68, 29.89], [-11.99, 5.15, 28.96], [-5.4, 5.15, 28.96], [-6.51, 0.63, 28.17], [-10.88, 0.63, 28.17], [-2.18, 0.63, 28.09], [-4.36, 5.16, 27.3], [-0.01, 5.16, 27.29], [-8.69, 5.3, 27.52], [-12.07, 3.67, 26.37], [-5.31, 3.67, 26.37], [-6.48, 5.16, 25.69], [-10.91, 5.16, 25.69], [-8.69, 3.58, 25.61], [-2.18, 0.64, 37.71], [-4.37, 2.14, 36.96], [-0.0, 2.14, 36.96], [-11.8, 0.63, 36.47], [-5.58, 0.63, 36.47], [-6.54, 2.14, 35.55], [-10.84, 2.14, 35.54], [-2.18, 2.15, 35.43], [-4.35, 0.63, 34.73], [-0.02, 0.63, 34.73], [-8.69, 0.64, 34.75], [-11.91, 2.14, 33.89], [-5.48, 2.14, 33.9], [-6.55, 0.63, 33.07], [-10.83, 0.63, 33.07], [-2.18, 0.64, 33.03], [-4.35, 2.14, 32.26], [-0.03, 2.14, 32.26], [-8.69, 2.15, 32.29], [-11.95, 0.63, 31.44], [-5.44, 0.63, 31.44], [-6.54, 2.14, 30.59], [-10.85, 2.14, 30.6], [-2.18, 2.15, 30.56], [-4.32, 0.63, 29.8], [-0.05, 0.63, 29.8], [-8.69, 0.61, 29.92], [-11.99, 2.15, 28.96], [-5.4, 2.16, 28.96], [-6.56, 3.66, 28.12], [-10.82, 3.66, 28.13], [-2.18, 3.67, 28.09], [-4.34, 2.15, 27.32], [-0.03, 2.15, 27.31], [-8.69, 2.05, 27.67], [-12.06, 0.61, 26.4], [-5.32, 0.61, 26.4], [-6.54, 2.14, 26.0], [-10.84, 2.14, 26.01], [-8.69, 0.74, 25.18]], "relaxed_positions_A": [[-6.51, 3.1, 7.09], [-8.67, 3.73, 7.39], [-6.5, 5.21, 7.44], [-8.68, 5.89, 7.52], [-6.5, 2.38, 8.99], [-4.34, 5.84, 9.53], [-8.67, 3.43, 10.15], [-6.5, 0.56, 10.67], [-6.51, 4.19, 11.3], [-8.67, 1.6, 11.84], [-6.51, 4.11, 13.32], [-8.67, 4.8, 13.46], [-6.51, 0.24, 13.47], [-4.34, 0.89, 13.76], [-8.67, 3.79, 16.64], [-6.51, 4.43, 16.93], [-8.67, 5.92, 16.94], [-6.51, 0.56, 17.08], [-4.34, 3.08, 18.56], [-6.5, 0.49, 19.09], [-6.52, 4.09, 19.68], [-8.68, 1.26, 20.29], [-8.68, 4.93, 20.84], [-6.59, 2.24, 21.44], [-4.27, 4.7, 22.91], [-6.46, 5.38, 23.64], [-8.69, 0.83, 23.19], [-6.29, 1.67, 23.39], [-2.17, 3.1, 7.09], [-4.33, 3.73, 7.39], [-2.17, 5.21, 7.44], [-4.34, 5.89, 7.52], [-2.17, 2.38, 8.99], [-13.01, 5.84, 9.53], [-4.34, 3.43, 10.15], [-2.17, 0.56, 10.67], [-2.17, 4.19, 11.3], [-4.34, 1.6, 11.84], [-2.17, 4.11, 13.32], [-4.34, 4.8, 13.46], [-2.17, 0.24, 13.47], [0.0, 0.89, 13.76], [-4.34, 3.79, 16.64], [-2.17, 4.43, 16.93], [-4.34, 5.92, 16.94], [-2.17, 0.56, 17.08], [0.0, 3.08, 18.56], [-2.17, 0.48, 19.1], [-2.17, 4.11, 19.77], [-4.34, 1.2, 20.26], [-4.46, 4.8, 20.9], [-2.17, 2.35, 21.5], [-0.08, 4.7, 22.91], [-2.18, 5.42, 22.77], [-4.3, 0.84, 22.87], [-2.17, 1.47, 23.34], [-10.84, 3.1, 7.09], [-13.01, 3.73, 7.39], [-10.84, 5.21, 7.44], [-0.0, 5.89, 7.52], [-10.84, 2.38, 8.99], [-8.67, 5.84, 9.53], [-13.01, 3.43, 10.15], [-10.84, 0.56, 10.67], [-10.84, 4.19, 11.3], [-13.01, 1.6, 11.84], [-10.84, 4.11, 13.32], [-13.01, 4.8, 13.46], [-10.84, 0.24, 13.47], [-8.67, 0.89, 13.76], [-13.01, 3.79, 16.64], [-10.84, 4.43, 16.93], [-13.01, 5.92, 16.94], [-10.84, 0.56, 17.08], [-8.67, 3.08, 18.56], [-10.85, 0.49, 19.09], [-10.83, 4.09, 19.68], [0.0, 1.2, 20.26], [-12.89, 4.8, 20.9], [-10.76, 2.24, 21.44], [-8.68, 4.71, 22.88], [-10.91, 5.38, 23.65], [-0.05, 0.84, 22.86], [-11.07, 1.66, 23.39], [-2.18, 3.71, 37.66], [-4.36, 5.22, 36.91], [0.0, 5.22, 36.91], [-11.79, 3.71, 36.43], [-5.57, 3.71, 36.43], [-6.53, 5.22, 35.5], [-10.84, 5.22, 35.49], [-2.18, 5.23, 35.38], [-4.34, 3.71, 34.68], [-0.02, 3.71, 34.69], [-8.68, 3.71, 34.71], [-11.9, 5.22, 33.85], [-5.47, 5.22, 33.85], [-6.55, 3.71, 33.02], [-10.83, 3.71, 33.02], [-2.18, 3.71, 32.98], [-4.34, 5.22, 32.22], [-0.02, 5.22, 32.22], [-8.68, 5.22, 32.24], [-11.94, 3.71, 31.39], [-5.43, 3.71, 31.39], [-6.53, 5.22, 30.55], [-10.85, 5.22, 30.55], [-2.18, 5.22, 30.5], [-4.32, 3.71, 29.74], [-0.04, 3.71, 29.74], [-8.69, 3.76, 29.85], [-11.99, 5.21, 28.91], [-5.38, 5.21, 28.91], [-6.5, 0.69, 28.13], [-10.87, 0.69, 28.13], [-2.18, 0.69, 27.99], [-4.36, 5.21, 27.24], [-0.0, 5.21, 27.24], [-8.69, 5.38, 27.45], [-12.06, 3.74, 26.32], [-5.32, 3.74, 26.32], [-6.49, 5.23, 25.65], [-10.88, 5.23, 25.65], [-8.69, 3.6, 25.56], [-2.18, 0.7, 37.66], [-4.36, 2.2, 36.91], [0.0, 2.2, 36.91], [-11.79, 0.69, 36.43], [-5.57, 0.69, 36.43], [-6.53, 2.2, 35.5], [-10.84, 2.2, 35.49], [-2.18, 2.21, 35.38], [-4.34, 0.69, 34.68], [-0.02, 0.69, 34.69], [-8.68, 0.7, 34.71], [-11.9, 2.2, 33.85], [-5.47, 2.2, 33.85], [-6.55, 0.69, 33.02], [-10.83, 0.69, 33.02], [-2.18, 0.7, 32.98], [-4.34, 2.2, 32.22], [-0.02, 2.2, 32.22], [-8.68, 2.21, 32.24], [-11.94, 0.69, 31.39], [-5.43, 0.69, 31.39], [-6.54, 2.2, 30.53], [-10.83, 2.21, 30.53], [-2.18, 2.2, 30.5], [-4.31, 0.7, 29.75], [-0.05, 0.7, 29.75], [-8.69, 0.65, 29.9], [-11.98, 2.21, 28.92], [-5.39, 2.21, 28.92], [-6.56, 3.73, 28.1], [-10.82, 3.73, 28.1], [-2.18, 3.71, 27.99], [-4.33, 2.21, 27.26], [-0.03, 2.21, 27.26], [-8.69, 2.12, 27.69], [-12.06, 0.66, 26.33], [-5.31, 0.66, 26.33], [-6.57, 2.18, 26.0], [-10.8, 2.18, 26.0], [-8.68, 0.91, 25.08]], "largest_force_eV_per_A": 0.069}, "run_times": ["structure search with the learned potential PET-MAD and D3 (164 atoms): 423 s on 16 vCPUs (AMD EPYC).", "r²SCAN+rVV10 potentials and edges of a bulk crystal in our DFT code (14 atoms): 9 s on 16 vCPUs (AMD EPYC).", "HSE06 band edges of a bulk crystal in our DFT code (14 atoms): 13 s on 16 vCPUs (AMD EPYC).", "r²SCAN+rVV10 relaxation of a slab in our DFT code, 3 runs (80 to 164 atoms): 105 to 836 s each on 16 vCPUs (Intel Xeon).", "r²SCAN+rVV10 single point of a slab in our DFT code (164 atoms): 421 s on 60 vCPUs (Intel Xeon).", "r²SCAN+rVV10 single point of a slab in our DFT code, 2 runs (80 to 84 atoms): 143 to 176 s each on 16 vCPUs (Intel Xeon)."]}